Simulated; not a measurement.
{"formula": "BaTa4S8", "space_group": "P-1", "property": "Bader charges", "method": {"name": "r²SCAN+rVV10, with Bader's analysis of the density", "program": "our DFT code", "known_error": "In our tests on over 100 crystals, our DFT code's and VASP's mean charges of an element differed by 0.01 e in the median, and by about 0.3 e at most, in perchlorates, where our DFT code's match a calculation with all the electrons."}, "notes": ["Sites are numbered by element in the order of the structure's list, and are given only where an element's atoms differ by 0.05 e or more.", "A Bader charge is not an oxidation state: in a salt it's usually smaller, and in an alloy it also counts how the atoms share the space.", "Our own script averages the atoms' charges, and gives any maximum of the density on a bond between two like atoms of a non-metal or metalloid to those atoms.", "Electrons between the atoms, as in an electride, count as an atom's unless the density has a maximum there.", "The values leave out spin–orbit coupling."], "values": {"mean_charges_e": {"Ba": 1.45, "Ta": 1.75, "S": -1.06}, "charges_of_unlike_sites_e": {"S1": -1.2, "S2": -1.2, "S3": -0.93, "S4": -0.93, "S5": -0.92, "S6": -0.93, "S7": -1.17, "S8": -1.17}, "mean_basin_volumes_Å3": {"Ba": 28.5, "Ta": 13.1, "S": 23.5}}, "structure": {"cell": {"a": 5.821, "b": 6.714, "c": 13.909, "alpha": 83.06, "beta": 85.65, "gamma": 90}, "sites": [["Ba", "2i", 0.1961, 0.2488, 0.0044], ["Ta", "2i", 0.2103, 0.8208, 0.7157], ["Ta", "2i", 0.2179, 0.3211, 0.7163], ["Ta", "2i", 0.2884, 0.4257, 0.2833], ["Ta", "2i", 0.288, 0.9328, 0.2834], ["S", "2i", 0.0275, 0.045, 0.8303], ["S", "2i", 0.0272, 0.5396, 0.8304], ["S", "2i", 0.0655, 0.1, 0.6067], ["S", "2i", 0.0651, 0.5966, 0.6068], ["S", "2i", 0.4303, 0.6518, 0.393], ["S", "2i", 0.4367, 0.1516, 0.394], ["S", "2i", 0.4647, 0.7077, 0.17], ["S", "2i", 0.4874, 0.2076, 0.1696]], "relaxed_in": "r²SCAN+rVV10", "starting_structure": "a guess, made by putting other elements into another crystal's structure, and relaxing or resizing it with learned potentials"}, "ground_state": {"method": "r²SCAN+rVV10", "program": "our DFT code", "energy_above_hull_meV_per_atom": 45, "magnetic_order": "none"}, "run_times": {"this_property": ["Our DFT code, r²SCAN+rVV10 single point with Bader charges (26 atoms, 168 k-points): 52 s on 16 vCPUs (AMD EPYC)."]}}